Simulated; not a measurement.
{"material": "Pnma HfSi(001) on P-4m2 AlInAs₂(100) [zincblende (110)]", "family": "metals on semiconductors and insulators", "design": {"substrate": "AlInAs2", "film": "HfSi", "fit": 1}, "method": "One abrupt interface between two stoichiometric slabs in vacuum, at 0 K, with the film strained to the substrate. Indices are on the axes of each space group's standard setting. Each crystal was relaxed beforehand in r²SCAN+rVV10 in VASP. The learned potential PET-MAD ranked its faces and endings, and with D3 chose the arrangement, and but for magnetic metals and some other magnets set the film's thinning and inner displacements and each slab's far face, which DFT holds as they are. r²SCAN+rVV10 in our DFT code (PAW, 480 eV, dipole correction) relaxed up to 6 Å on each side of the interface, and the same atoms of each slab alone, for up to three pairs of endings. The values are those of the pair with the highest work of separation less the cost of its two cuts, which is the potential's less what the bare slabs gain in DFT. Band edges are those of the unstrained bulk crystals in HSE06, plus any spin–orbit shift from r²SCAN in VASP, lined up by the atoms' potentials in each slab's middle, and followed to the interface along any field there.", "check_against_measurements": {"summary": "The barriers were compared with published measurements on 249 pairs, whatever face was measured and with a pair's two barriers related by its measured gap, and were 0.45 eV off for electrons and 0.53 for holes (root mean square), with the largest misses on wide gaps. Their differences between two substrates under one metal beat predicting none, though for electrons only narrowly without the gaps of over 5 eV, but those between two metals on one substrate didn't: they were 0.44 eV off against 0.38, though 70% of those measured at 0.2 eV or more had the right sign. The works were compared with those of 62 pairs, mostly from liquid drops on ceramics or glass and then raised by 28% (the median by which the solid metals' calculated surface energies exceed their liquids' measured surface tensions), and were 0.76 J/m² too high on average, most of all on nitrides, SiC and diamond, and their differences were worse than predicting none (1.04 against 0.54 J/m²). The dipole is unchecked. Where two metals' barriers were calculated to differ by 0.65 eV or more, the measured difference was typically a third of that, so a ranking of metals is the calculation's, and may not hold in real contacts. The 25 electron barriers that were calculated at 0.6 eV or less, with 1.5 eV or more for holes, were 0.5 eV too low on average. About a fifth of the library was added after this comparison: most of its magnets, ordered alloys and semimetals, every crystal of over 24 atoms, and those with Pr, Nd or a noble gas. Eleven electron barriers with those metals, seven of them Cr's, were then 0.77 eV off, or 0.43 without Cr on BN, which was 2.2 eV too low. Three more were stopped unfinished.", "properties": {"electron barrier": {"bar": "missed, with an error in a change of substrate of 0.63 eV, against a bar of 0.40 and 1.31 for predicting no change", "least_change_taken_as_resolved": "0.65 eV"}, "hole barrier": {"bar": "missed, with an error in a change of substrate of 0.80 eV, against a bar of 0.40 and 1.71 for predicting no change", "least_change_taken_as_resolved": "0.8 eV"}}, "failed": {"a barrier's change between two metals on one substrate": "an error of 0.44 eV, against a bar of 0.40 and 0.38 for predicting no change", "work of separation": "an error in a change of 1.04 J/m², against a bar of 0.45 and 0.54 for predicting no change"}}, "known_limit": "Against measurements of liquid metals on crystals with a gap, this method's works of separation did worse than predicting no change. They are those of ideal, clean faces, and can be many times the measured ones, above all on diamond, SiC and nitrides.", "warnings": ["Under this face, AlInAs₂'s ordered cell has planes with unlike shares of In and Al, where a random alloy's are alike. So its bare levels and the values belong to this ordering and ending, and needn't be the alloy's.", "AlInAs₂ is a small ordered cell, which stands for a crystal whose mixed atoms are usually disordered. Its gap and band edges may differ from a random one's by a few tenths of an eV.", "Nothing tests how far the two crystals would react in time, or whether this interface could be grown. Other faces, endings or oxygen contents can give very different values."], "caution": "Some of these results are doubtful; see the notes after them.", "substrate": {"formula": "AlInAs2", "space_group": "P-4m2", "lattice_lengths_A": [4.14, 4.14, 5.898], "face": "(100)", "cells_in_the_ending": 1, "outer_planes_before_relaxing": "AlAs, InAs at 2.1 Å", "on_the_relaxed_bare_face": "each element's outermost atom lies at a depth of 0.0 Å for As, 0.8 Å for Al and 2.2 Å for In", "hse06_gap_eV": 1.4, "r2scan_rvv10_gap_without_spin_orbit_coupling_eV": 1.22, "spin_orbit_coupling_included": true, "bare_ionisation_energy_eV": 5.44, "bare_electron_affinity_eV": 4.04}, "film": {"formula": "HfSi", "space_group": "Pnma", "lattice_lengths_A": [6.853, 3.761, 5.218], "face": "(001)", "cells_in_the_ending": 1, "outer_planes_before_relaxing": "HfSi, HfSi at 1.3 Å, HfSi at 2.6 Å", "on_the_relaxed_bare_face": "each element's outermost atom lies at a depth of 0.0 Å for Si and 0.2 Å for Hf", "note": "The lattice lengths are the unstrained crystal's, and the bare levels the strained film's.", "bare_work_function_eV": 3.84}, "fit": "6 cells of HfSi(001) on 6 of AlInAs₂(100), with [010] along [011], in 146.5 Å² and 264 atoms; the film is strained by −1.1% and −4.2% in the plane and +1.4% along its normal", "values": {"electron_barrier_eV": 0.43, "hole_barrier_eV": 0.97, "work_of_separation_J_per_m2": 1.48, "shortest_distance_across_A": 2.4, "interface_dipole_eV": -0.64}, "standard_errors": {}, "definitions": {"electron_barrier_eV": "The substrate's conduction edge less the Fermi level.", "hole_barrier_eV": "The Fermi level less the substrate's valence edge.", "work_of_separation_J_per_m2": "The energy to part the interface into two relaxed slabs, with the film still strained.", "shortest_distance_across_A": "The shortest distance between an atom of the substrate and one of the film.", "interface_dipole_eV": "How far joining raises the film's levels against the substrate's, from where a common vacuum level puts them."}, "search": ["the learned potential PET-MAD, with D3's dispersion, relaxed 32 placings of 2 pairs of endings, and has a work of separation of 1.57 J/m² for this one", "AlInAs₂ ends, before relaxing and in one cell of its face, in AlAs, InAs at 2.1 Å", "HfSi ends, before relaxing and in one cell of its face, in HfSi, HfSi at 1.3 Å, HfSi at 2.6 Å", "AlInAs₂'s indices are on its ordered cell's axes, and its (100) is the (110) face of its parent zincblende"], "other_endings": ["in the same DFT with AlInAs₂ ending in InAs, AlAs at 2.1 Å, which ranks 0.11 J/m² behind: electron barrier 0.52 eV, hole barrier 0.88 eV, dipole −0.62 eV and work of separation 1.37 J/m², with a bare ionisation energy of 5.33 eV for AlInAs₂ and Si–As nearest across (its joined cell's furthest atom, of In, moved 1.27 Å; less sure, for a rearranged joined cell)"], "bonding": "shortest distance across 2.40 Å (Si–As, the film's atom first); contacts within 1.17 times their covalent radii and 0.7 Å of both atoms' shortest: Si–As 2.0 per nm² at 2.40–2.48 Å, Si–Al 3.4 per nm² at 2.43–2.69 Å, Hf–As 8.2 per nm² at 2.66–3.14 Å, Hf–Al 6.8 per nm² at 2.94–3.33 Å", "structure": {"cell_A": [[4.14, 5.898, 0.0], [-16.559, 11.796, 0.0], [0.0, 0.0, 50.4]], "symbols": "In As Al As In As Al As In As Al As In As Al As In As Al As In As Al As In As Al As In As Al As In As Al As In As Al As In As Al As In As Al As In As Al As In As Al As In As Al As In As Al As In As Al As In As Al As In As Al As In As Al As In As Al As In As Al As In As Al As In As Al As In As Al As In As Al As In As Al As In As Al As In As Al As In As Al As In As Al As In As Al As In As Al As In As Al As In As Al As In As Al As Hf Si Si Hf Hf Si Si Hf Hf Si Si Hf Hf Si Si Hf Hf Si Si Hf Hf Si Si Hf Hf Si Si Hf Hf Si Si Hf Hf Si Si Hf Hf Si Si Hf Hf Si Si Hf Hf Si Si Hf Hf Si Si Hf Hf Si Si Hf Hf Si Si Hf Hf Si Si Hf Hf Si Si Hf Hf Si Si Hf Hf Si Si Hf Hf Si Si Hf Hf Si Si Hf Hf Si Si Hf Hf Si Si Hf Hf Si Si Hf Hf Si Si Hf Hf Si Si Hf Hf Si Si Hf Hf Si Si Hf Hf Si Si Hf Hf Si Si Hf", "substrate_atoms": 144, "positions_from_the_learned_potential_A": [[-12.42, 11.36, 7.57], [-10.35, 15.87, 6.92], [-10.35, 14.74, 9.1], [-12.42, 13.4, 9.17], [-12.42, 11.78, 11.26], [-10.35, 16.06, 11.22], [-10.35, 14.75, 13.31], [-12.42, 13.4, 13.31], [-12.42, 11.8, 15.38], [-10.35, 16.09, 15.38], [-10.35, 14.75, 17.45], [-12.42, 13.4, 17.45], [-12.42, 11.8, 19.52], [-10.35, 16.09, 19.52], [-10.35, 14.75, 21.59], [-12.42, 13.4, 21.59], [-12.42, 11.8, 23.66], [-10.35, 16.09, 23.66], [-10.33, 14.74, 25.69], [-12.43, 13.48, 25.7], [-12.33, 11.8, 27.66], [-10.27, 16.12, 27.72], [-10.24, 14.53, 29.6], [-12.58, 13.65, 29.65], [-4.14, 11.36, 7.57], [-6.21, 9.97, 6.92], [-6.21, 8.85, 9.1], [-8.28, 7.5, 9.17], [-4.14, 11.78, 11.26], [-6.21, 10.16, 11.22], [-6.21, 8.85, 13.31], [-8.28, 7.5, 13.31], [-8.28, 5.9, 15.38], [-6.21, 10.2, 15.38], [-6.21, 8.85, 17.45], [-8.28, 7.5, 17.45], [-8.28, 5.9, 19.52], [-6.21, 10.2, 19.52], [-6.21, 8.85, 21.59], [-8.28, 7.5, 21.59], [-8.28, 5.9, 23.66], [-6.21, 10.2, 23.66], [-6.28, 8.73, 25.62], [-8.39, 7.45, 25.73], [-4.18, 11.44, 27.53], [-6.29, 9.85, 27.76], [-6.56, 8.07, 29.52], [-8.95, 7.08, 29.64], [-8.28, 11.36, 7.57], [-10.35, 9.97, 6.92], [-10.35, 8.85, 9.1], [-8.28, 13.4, 9.17], [-8.28, 11.78, 11.26], [-10.35, 10.16, 11.22], [-10.35, 8.85, 13.31], [-8.28, 13.4, 13.31], [-8.28, 11.8, 15.38], [-10.35, 10.2, 15.38], [-10.35, 8.85, 17.45], [-8.28, 13.4, 17.45], [-8.28, 11.8, 19.52], [-10.35, 10.2, 19.52], [-10.35, 8.85, 21.59], [-8.28, 13.4, 21.59], [-8.28, 11.8, 23.66], [-10.35, 10.2, 23.66], [-10.45, 8.82, 25.75], [-8.32, 13.29, 25.83], [-8.31, 11.56, 27.87], [-10.44, 10.05, 27.93], [-11.09, 9.24, 30.27], [-8.35, 13.09, 30.05], [-4.14, 5.46, 7.57], [-2.07, 9.97, 6.92], [-2.07, 8.85, 9.1], [-4.14, 7.5, 9.17], [-4.14, 5.88, 11.26], [-2.07, 10.16, 11.22], [-2.07, 8.85, 13.31], [-4.14, 7.5, 13.31], [-4.14, 5.9, 15.38], [-2.07, 10.2, 15.38], [-2.07, 8.85, 17.45], [-4.14, 7.5, 17.45], [-4.14, 5.9, 19.52], [-2.07, 10.2, 19.52], [-2.07, 8.85, 21.59], [-4.14, 7.5, 21.59], [-4.14, 5.9, 23.66], [-2.07, 10.2, 23.66], [-2.11, 8.78, 25.67], [-4.18, 7.43, 25.77], [-4.17, 5.67, 27.71], [-2.1, 9.93, 27.81], [-2.2, 10.06, 30.42], [-4.97, 6.25, 30.22], [-12.42, 17.25, 7.57], [2.07, 4.08, 6.92], [-14.49, 14.74, 9.1], [0.0, 1.6, 9.17], [-12.42, 17.68, 11.26], [2.07, 4.27, 11.22], [2.07, 2.95, 13.31], [0.0, 1.6, 13.31], [0.0, 0.0, 15.38], [2.07, 4.3, 15.38], [2.07, 2.95, 17.45], [0.0, 1.6, 17.45], [0.0, 0.0, 19.52], [2.07, 4.3, 19.52], [2.07, 2.95, 21.59], [0.0, 1.6, 21.59], [0.0, 0.0, 23.66], [2.07, 4.3, 23.66], [2.08, 3.07, 25.8], [0.08, 1.64, 25.78], [-16.42, 11.93, 27.93], [2.15, 4.53, 27.91], [1.78, 3.93, 30.32], [0.44, 1.83, 30.04], [-0.0, 5.46, 7.57], [-2.07, 4.08, 6.92], [-2.07, 2.95, 9.1], [0.0, 7.5, 9.17], [0.0, 5.88, 11.26], [-2.07, 4.27, 11.22], [-2.07, 2.95, 13.31], [0.0, 7.5, 13.31], [-0.0, 5.9, 15.38], [-2.07, 4.3, 15.38], [-2.07, 2.95, 17.45], [0.0, 7.5, 17.45], [-0.0, 5.9, 19.52], [-2.07, 4.3, 19.52], [-2.07, 2.95, 21.59], [0.0, 7.5, 21.59], [-0.0, 5.9, 23.66], [-2.07, 4.3, 23.66], [-1.95, 3.02, 25.7], [0.08, 7.65, 25.64], [0.2, 6.27, 27.82], [-1.79, 4.54, 27.64], [-1.46, 3.29, 29.72], [0.23, 8.41, 29.62], [-11.29, 10.44, 43.36], [-10.83, 7.91, 43.48], [-13.68, 9.93, 42.37], [-14.21, 12.53, 42.14], [-11.63, 8.47, 40.85], [-12.17, 11.07, 40.81], [-14.92, 13.02, 39.58], [-14.39, 10.44, 39.51], [-11.44, 10.54, 38.23], [-10.9, 7.95, 38.14], [-13.66, 9.92, 36.96], [-14.2, 12.51, 36.87], [-11.63, 8.47, 35.59], [-12.16, 11.06, 35.5], [-14.96, 13.0, 34.3], [-14.38, 10.42, 34.22], [-11.43, 10.53, 32.92], [-10.88, 7.98, 32.89], [-13.61, 10.01, 31.56], [-14.22, 12.57, 31.64], [-0.25, 2.57, 43.36], [-16.35, 11.84, 43.48], [-2.64, 2.07, 42.37], [-3.17, 4.66, 42.14], [-0.59, 0.61, 40.85], [-1.13, 3.2, 40.81], [-3.88, 5.16, 39.58], [-3.35, 2.57, 39.51], [-0.4, 2.68, 38.23], [-16.42, 11.89, 38.14], [-2.62, 2.05, 36.96], [-3.16, 4.64, 36.87], [-0.61, 0.6, 35.6], [-1.12, 3.18, 35.48], [-3.87, 5.18, 34.32], [-3.37, 2.58, 34.22], [-0.45, 2.65, 32.84], [-16.49, 11.86, 32.87], [-2.68, 1.92, 31.66], [-3.21, 4.65, 31.64], [-5.77, 6.51, 43.36], [-5.31, 3.97, 43.48], [-8.16, 6.0, 42.37], [-8.69, 8.59, 42.14], [-6.11, 4.54, 40.85], [-6.65, 7.14, 40.81], [-9.4, 9.09, 39.58], [-8.87, 6.5, 39.51], [-5.92, 6.61, 38.23], [-5.38, 4.02, 38.14], [-8.14, 5.99, 36.96], [-8.68, 8.57, 36.87], [-6.1, 4.55, 35.6], [-6.64, 7.13, 35.52], [-9.39, 9.11, 34.34], [-8.86, 6.51, 34.21], [-5.91, 6.67, 32.94], [-5.39, 4.04, 32.95], [-8.07, 5.91, 31.59], [-8.55, 8.59, 31.77], [-9.22, 13.39, 43.36], [-8.76, 10.86, 43.48], [-11.61, 12.88, 42.37], [-12.14, 15.48, 42.14], [-9.56, 11.42, 40.85], [-10.1, 14.02, 40.81], [-12.85, 15.97, 39.58], [-12.32, 13.38, 39.51], [-9.37, 13.49, 38.23], [-8.83, 10.9, 38.14], [-11.59, 12.87, 36.96], [-12.13, 15.45, 36.87], [-9.55, 11.43, 35.6], [-10.09, 14.01, 35.49], [-12.86, 15.97, 34.33], [-12.34, 13.38, 34.23], [-9.36, 13.52, 32.87], [-8.84, 10.94, 32.89], [-11.54, 12.76, 31.65], [-12.09, 15.41, 31.73], [1.82, 5.52, 43.36], [-14.28, 14.79, 43.48], [-0.58, 5.02, 42.37], [-1.1, 7.61, 42.14], [1.48, 3.56, 40.85], [0.94, 6.15, 40.81], [-1.81, 8.11, 39.58], [-1.28, 5.52, 39.51], [1.67, 5.62, 38.23], [-14.35, 14.83, 38.14], [-0.56, 5.0, 36.96], [-1.09, 7.59, 36.87], [1.47, 3.54, 35.59], [0.94, 6.14, 35.5], [-1.82, 8.1, 34.35], [-1.27, 5.48, 34.18], [1.62, 5.56, 32.91], [-14.38, 14.82, 32.91], [-0.55, 5.01, 31.46], [-1.13, 7.58, 31.72], [-3.7, 9.46, 43.36], [-3.24, 6.92, 43.48], [-6.09, 8.95, 42.37], [-6.62, 11.54, 42.14], [-4.04, 7.49, 40.85], [-4.58, 10.08, 40.81], [-7.33, 12.04, 39.58], [-6.8, 9.45, 39.51], [-3.85, 9.56, 38.23], [-3.32, 6.97, 38.14], [-6.07, 8.94, 36.96], [-6.61, 11.52, 36.87], [-4.04, 7.49, 35.62], [-4.56, 10.08, 35.51], [-7.33, 12.07, 34.3], [-6.8, 9.47, 34.27], [-3.81, 9.58, 32.95], [-3.35, 7.01, 32.9], [-5.99, 9.07, 31.69], [-6.62, 11.63, 31.61]], "relaxed_positions_A": [[-12.42, 11.36, 7.57], [-10.35, 15.87, 6.92], [-10.35, 14.74, 9.1], [-12.42, 13.4, 9.17], [-12.42, 11.78, 11.26], [-10.35, 16.06, 11.22], [-10.35, 14.75, 13.31], [-12.42, 13.4, 13.31], [-12.42, 11.8, 15.38], [-10.35, 16.09, 15.38], [-10.35, 14.75, 17.45], [-12.42, 13.4, 17.45], [-12.42, 11.8, 19.52], [-10.35, 16.09, 19.52], [-10.35, 14.75, 21.59], [-12.42, 13.4, 21.59], [-12.42, 11.8, 23.66], [-10.35, 16.09, 23.66], [-10.32, 14.73, 25.7], [-12.43, 13.47, 25.7], [-12.31, 11.77, 27.66], [-10.26, 16.09, 27.74], [-10.23, 14.53, 29.68], [-12.55, 13.64, 29.63], [-4.14, 11.36, 7.57], [-6.21, 9.97, 6.92], [-6.21, 8.85, 9.1], [-8.28, 7.5, 9.17], [-4.14, 11.78, 11.26], [-6.21, 10.16, 11.22], [-6.21, 8.85, 13.31], [-8.28, 7.5, 13.31], [-8.28, 5.9, 15.38], [-6.21, 10.2, 15.38], [-6.21, 8.85, 17.45], [-8.28, 7.5, 17.45], [-8.28, 5.9, 19.52], [-6.21, 10.2, 19.52], [-6.21, 8.85, 21.59], [-8.28, 7.5, 21.59], [-8.28, 5.9, 23.66], [-6.21, 10.2, 23.66], [-6.27, 8.73, 25.65], [-8.37, 7.43, 25.74], [-4.16, 11.42, 27.55], [-6.26, 9.83, 27.8], [-6.54, 8.07, 29.62], [-8.92, 7.12, 29.62], [-8.28, 11.36, 7.57], [-10.35, 9.97, 6.92], [-10.35, 8.85, 9.1], [-8.28, 13.4, 9.17], [-8.28, 11.78, 11.26], [-10.35, 10.16, 11.22], [-10.35, 8.85, 13.31], [-8.28, 13.4, 13.31], [-8.28, 11.8, 15.38], [-10.35, 10.2, 15.38], [-10.35, 8.85, 17.45], [-8.28, 13.4, 17.45], [-8.28, 11.8, 19.52], [-10.35, 10.2, 19.52], [-10.35, 8.85, 21.59], [-8.28, 13.4, 21.59], [-8.28, 11.8, 23.66], [-10.35, 10.2, 23.66], [-10.43, 8.81, 25.76], [-8.3, 13.28, 25.82], [-8.28, 11.55, 27.86], [-10.41, 10.04, 27.92], [-11.09, 9.22, 30.3], [-8.35, 13.06, 30.03], [-4.14, 5.46, 7.57], [-2.07, 9.97, 6.92], [-2.07, 8.85, 9.1], [-4.14, 7.5, 9.17], [-4.14, 5.88, 11.26], [-2.07, 10.16, 11.22], [-2.07, 8.85, 13.31], [-4.14, 7.5, 13.31], [-4.14, 5.9, 15.38], [-2.07, 10.2, 15.38], [-2.07, 8.85, 17.45], [-4.14, 7.5, 17.45], [-4.14, 5.9, 19.52], [-2.07, 10.2, 19.52], [-2.07, 8.85, 21.59], [-4.14, 7.5, 21.59], [-4.14, 5.9, 23.66], [-2.07, 10.2, 23.66], [-2.1, 8.77, 25.66], [-4.17, 7.42, 25.75], [-4.15, 5.61, 27.67], [-2.08, 9.9, 27.79], [-2.19, 10.08, 30.46], [-4.93, 6.25, 30.16], [-12.42, 17.25, 7.57], [2.07, 4.08, 6.92], [-14.49, 14.74, 9.1], [0.0, 1.6, 9.17], [-12.42, 17.68, 11.26], [2.07, 4.27, 11.22], [2.07, 2.95, 13.31], [0.0, 1.6, 13.31], [0.0, 0.0, 15.38], [2.07, 4.3, 15.38], [2.07, 2.95, 17.45], [0.0, 1.6, 17.45], [0.0, 0.0, 19.52], [2.07, 4.3, 19.52], [2.07, 2.95, 21.59], [0.0, 1.6, 21.59], [0.0, 0.0, 23.66], [2.07, 4.3, 23.66], [2.09, 3.08, 25.81], [0.1, 1.62, 25.77], [-16.39, 11.91, 27.93], [2.18, 4.5, 27.92], [1.77, 3.96, 30.38], [0.42, 1.85, 30.02], [-0.0, 5.46, 7.57], [-2.07, 4.08, 6.92], [-2.07, 2.95, 9.1], [0.0, 7.5, 9.17], [0.0, 5.88, 11.26], [-2.07, 4.27, 11.22], [-2.07, 2.95, 13.31], [0.0, 7.5, 13.31], [0.0, 5.9, 15.38], [-2.07, 4.3, 15.38], [-2.07, 2.95, 17.45], [0.0, 7.5, 17.45], [0.0, 5.9, 19.52], [-2.07, 4.3, 19.52], [-2.07, 2.95, 21.59], [0.0, 7.5, 21.59], [0.0, 5.9, 23.66], [-2.07, 4.3, 23.66], [-1.91, 3.03, 25.71], [0.1, 7.65, 25.63], [0.24, 6.26, 27.79], [-1.75, 4.55, 27.63], [-1.45, 3.34, 29.76], [0.31, 8.38, 29.61], [-11.32, 10.47, 43.42], [-10.86, 7.94, 43.55], [-13.71, 9.96, 42.44], [-14.24, 12.56, 42.2], [-11.66, 8.5, 40.91], [-12.2, 11.1, 40.88], [-14.94, 13.05, 39.64], [-14.42, 10.46, 39.58], [-11.46, 10.57, 38.29], [-10.93, 7.98, 38.2], [-13.69, 9.95, 37.03], [-14.23, 12.54, 36.94], [-11.64, 8.49, 35.65], [-12.17, 11.08, 35.54], [-14.98, 13.02, 34.36], [-14.41, 10.45, 34.26], [-11.47, 10.57, 32.96], [-10.92, 8.02, 32.93], [-13.64, 10.04, 31.59], [-14.25, 12.62, 31.64], [-0.28, 2.6, 43.42], [-16.38, 11.87, 43.55], [-2.67, 2.1, 42.44], [-3.2, 4.69, 42.2], [-0.62, 0.64, 40.91], [-1.16, 3.23, 40.88], [-3.91, 5.19, 39.64], [-3.38, 2.6, 39.58], [-0.43, 2.7, 38.29], [-16.45, 11.91, 38.2], [-2.65, 2.08, 37.03], [-3.19, 4.67, 36.94], [-0.61, 0.61, 35.65], [-1.14, 3.2, 35.53], [-3.89, 5.21, 34.38], [-3.38, 2.6, 34.26], [-0.5, 2.68, 32.9], [-16.52, 11.9, 32.87], [-2.68, 1.91, 31.65], [-3.26, 4.68, 31.65], [-5.8, 6.54, 43.42], [-5.34, 4.0, 43.55], [-8.19, 6.03, 42.44], [-8.72, 8.62, 42.2], [-6.14, 4.57, 40.91], [-6.68, 7.17, 40.88], [-9.43, 9.12, 39.64], [-8.9, 6.53, 39.58], [-5.95, 6.64, 38.29], [-5.41, 4.05, 38.2], [-8.17, 6.02, 37.03], [-8.71, 8.6, 36.94], [-6.1, 4.56, 35.67], [-6.65, 7.15, 35.56], [-9.41, 9.15, 34.37], [-8.88, 6.54, 34.26], [-5.94, 6.71, 32.99], [-5.41, 4.08, 32.98], [-8.07, 5.96, 31.63], [-8.59, 8.62, 31.79], [-9.25, 13.42, 43.42], [-8.79, 10.88, 43.55], [-11.64, 12.91, 42.44], [-12.17, 15.5, 42.2], [-9.59, 11.45, 40.91], [-10.13, 14.05, 40.88], [-12.87, 16.0, 39.64], [-12.35, 13.41, 39.58], [-9.4, 13.52, 38.29], [-8.86, 10.93, 38.2], [-11.62, 12.9, 37.03], [-12.16, 15.48, 36.94], [-9.57, 11.45, 35.65], [-10.11, 14.03, 35.54], [-12.88, 16.0, 34.37], [-12.36, 13.41, 34.26], [-9.4, 13.57, 32.93], [-8.88, 10.98, 32.86], [-11.55, 12.79, 31.65], [-12.14, 15.44, 31.74], [1.79, 5.55, 43.42], [-14.31, 14.82, 43.55], [-0.6, 5.05, 42.44], [-1.13, 7.64, 42.2], [1.45, 3.59, 40.91], [0.91, 6.18, 40.88], [-1.84, 8.14, 39.64], [-1.31, 5.55, 39.58], [1.64, 5.65, 38.29], [-14.38, 14.86, 38.2], [-0.58, 5.03, 37.03], [-1.12, 7.62, 36.94], [1.46, 3.55, 35.65], [0.93, 6.16, 35.54], [-1.83, 8.12, 34.38], [-1.3, 5.52, 34.24], [1.58, 5.59, 32.96], [-14.43, 14.84, 32.95], [-0.58, 5.04, 31.48], [-1.16, 7.64, 31.74], [-3.73, 9.49, 43.42], [-3.27, 6.95, 43.55], [-6.12, 8.98, 42.44], [-6.65, 11.57, 42.2], [-4.07, 7.52, 40.91], [-4.61, 10.11, 40.88], [-7.36, 12.07, 39.64], [-6.83, 9.48, 39.58], [-3.88, 9.59, 38.29], [-3.34, 7.0, 38.2], [-6.1, 8.97, 37.03], [-6.64, 11.55, 36.94], [-4.04, 7.51, 35.67], [-4.57, 10.1, 35.55], [-7.36, 12.08, 34.36], [-6.82, 9.5, 34.33], [-3.84, 9.63, 32.97], [-3.38, 7.04, 32.91], [-6.03, 9.11, 31.75], [-6.62, 11.66, 31.65]], "largest_force_eV_per_A": 0.069}, "notes_on_the_results": {"warnings": ["The joined cell has rearranged, moving an atom of As in AlInAs₂ by 1.5 Å, and another search could end elsewhere."]}, "run_times": ["structure search with the learned potential PET-MAD and D3 (264 atoms): 427 s on 16 vCPUs (AMD EPYC).", "r²SCAN+rVV10 potentials and edges of a bulk crystal in our DFT code (4 atoms): 4 s on 16 vCPUs (AMD EPYC).", "HSE06 band edges of a bulk crystal in our DFT code (4 atoms): 7 s on 16 vCPUs (AMD EPYC).", "r²SCAN+rVV10 relaxation of a slab in our DFT code, 5 runs (120 to 264 atoms): 169 to 3,432 s each on 16 vCPUs (AMD EPYC, Intel Xeon).", "r²SCAN+rVV10 single point of a slab in our DFT code, 2 runs (264 atoms): 1,062 to 1,760 s each on 60 vCPUs (Intel Xeon).", "r²SCAN+rVV10 single point of a slab in our DFT code, 3 runs (120 to 144 atoms): 391 to 429 s each on 16 vCPUs (Intel Xeon)."]}